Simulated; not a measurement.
{"film": "amorphous In–Zn oxide (In:Zn = 1:5)", "defect": "an added N₂ molecule", "method": "Plane-wave PAW DFT in our DFT code, at the one k-point (¼, ¼, ¼) and at the film's own fixed lattice. r²SCAN found the structures, with the middle of a smooth cutoff at 330 eV in the searches and then at 540 eV. HSE06, DD-PBE0 and HISS are single points at those structures, at 510 eV. DD-PBE0 has 1/ε∞ = 0.253 of exact exchange, by the film's calculated ε∞, and HISS is a double range-separated hybrid. An even number of electrons was relaxed without spin, and then tested for a lower magnetic state in r²SCAN, but not in the hybrids. \"HSE06, relaxed\" is no single point, but has each structure converged again in HSE06. At each charge DFT relaxed starting structures about the site. Where a first round of those gave a form of the wanted sort, with an even number of electrons, a learned potential proposed more. The lowest form of that sort was taken, which needn't be the lowest in the cell. Where hops were searched, it then settled, step by step, into any lower minimum that it reaches with its charge kept, either over less than 0.2 eV or, if that minimum is no hop away, by a way no higher than its lowest hop. The film wasn't annealed about it. Only whole, neutral N₂ was searched. The first starts lay within about 3.5 Å of the chosen O, and were followed wherever they relaxed to. No dispersion correction was added, which would lower a molecule's energy in the film. Its turning and rattling are treated as harmonic vibrations, which is crude in a wide void. A formation energy counts from the free molecule at rest. A site that has no such form, as one that traps nothing, has no value. Two sites that lead to one form count once. Each quantity is over the sites that have it in all the methods shown, if there are at least four, and a method that lacks over a fifth of its sites isn't shown. Any groups are by the metals about the defect's anion, or for a level or a filling about the O that was taken out.", "film's_making": "The film is modelled by 6 cubic, periodic and stoichiometric cells of 150 atoms, with no surface and no hydrogen of their own. A learned potential cooled each from a melt, at 30 K/ps from 1,900 to 700 K, at no pressure. Most compositions were cooled more slowly, but those like this one then tend to crystallise. 2 more of this film's cells were dropped for beginning to crystallise. r²SCAN relaxed the cells to zero pressure, though a cube keeps a shear stress of about 1 GPa, and aged them: it put a vacancy (neutral, and +2) or a proton at each O, or a hydride beside each metal atom, relaxed, undid that and relaxed again, and kept any form that was over 0.04 eV lower with no O–O or metal–metal bond. A wider search can still find lower ones. A sputtered or ALD film isn't made so, and its structure may differ.", "known_errors": {"levels": "At 30 sites of ten such defects in three compositions, r²SCAN's search was repeated with up to twice the starts and other random shakes. Of their 55 forms, 51 kept their energy within 0.05 eV. The other four differed by 0.3 to 0.5 eV (20 to 35% of r²SCAN's mean gap), two each way, so a search can miss a lower form. In cells four times as large, relaxed again in r²SCAN at the lower cutoff and with no new search, 55 formation energies moved by 0.13 eV, and 39 levels by 0.12 (root mean squares; both about 9% of that gap). Those of charged added O, of two holes and of two trapped electrons moved by up to 0.5. At the same structures, 16 r²SCAN levels differed in VASP by 0.04 eV, and 47 formation energies by 0.08 (root mean squares; 3 and 6% of that gap)."}, "lab_check": {"levels": "No energy or level of this defect in an amorphous film was compared with a measurement, so those and their trends with composition are unchecked."}, "density_g/cm³": 5.92, "sites": "6 in 6 cells, each an O that was chosen beside its cell's widest void", "of_which_had_their_hops_searched,_and_so_could_settle_lower": 6, "mean_gap_eV": {"r²SCAN": 0.92, "HSE06": 2.04, "DD-PBE0": 2.76, "HISS": 2.93, "HSE06, relaxed": 2.07}, "the formation energy at charge 0, in eV": {"sites": 6, "mean": {"r²SCAN": 1.45, "HSE06": 1.9, "DD-PBE0": 1.88, "HISS": 1.71, "HSE06, relaxed": 1.89}, "standard_deviation": {"r²SCAN": 0.44, "HSE06": 0.49, "DD-PBE0": 0.49, "HISS": 0.56, "HSE06, relaxed": 0.49}, "least": {"r²SCAN": 0.86, "HSE06": 1.21, "DD-PBE0": 1.18, "HISS": 0.92, "HSE06, relaxed": 1.19}, "most": {"r²SCAN": 2.06, "HSE06": 2.59, "DD-PBE0": 2.57, "HISS": 2.51, "HSE06, relaxed": 2.58}}}